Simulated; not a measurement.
{"property": "ideal shear strength", "host": "AlAs", "host_structure": "zinc-blende", "load": "shear on (0 0 1) along [1 1 0]", "series": ["Ideal strengths of zinc-blende AlAs", "The ideal strength of zinc-blende crystals in shear on (0 0 1) along [1 1 0]"], "definition": "The crystal's (0 0 1) planes, whose normal is z, are sheared evenly towards [1 1 0], which is x, with its atoms and the other five stresses relaxed. The ideal strength is the first peak of the true stress against the engineering strain, along a path that keeps the cell's periodicity and the symmetry that the load leaves. It is an upper bound for a crystal with no defects, and real ones usually fail far below it.", "method": "r²SCAN, PBEsol and RPBE each relaxed the crystal and followed its own path, in VASP 6.6.1 (a patched build), in a cell of 2 atoms with 5,832 k-points and Gaussian smearing of 0.1 eV. All values are from plane waves to 600 eV and the PAW datasets Al and As_d. Stresses were corrected for the basis's Pulay stress. An optimiser of ours relaxed whatever the load's symmetry leaves free, until what was left should change the stress by about 1% or 0.02 GPa, though a point, even the peak, can be some 6% high where the crystal is about to give way. The highest point was then nudged, within that symmetry, and relaxed again more tightly. A fall of under 2% or 0.03 GPa isn't counted as a peak. The peak is the highest calculated point, so its strain can be off by half a step, and its stress can be about 2% low. HSE06 is a single point at r²SCAN's peak, on 125 k-points. Its stress is the slope of its energy along that path, with r²SCAN's change to the finer mesh added, so it only estimates its own peak. The runs had no spin, and at the highest stress a start from parallel moments found no lower state. r²SCAN's path was tested near its highest stress, and further back if it was unstable there. The test took the phonons by finite displacements (Phonopy), at the 16 wavevectors of a supercell of 32 atoms with 64 k-points, and long waves in every direction from the elastic constants under that stress. It misses instabilities at other wavevectors, and any that has healed by that strain. Wavevectors are in the conventional cell's reciprocal vectors. Gaps are those on the k-mesh. There is no spin–orbit coupling, zero-point motion or temperature.", "known_errors": "On the cases calculated so far, the main method missed its check against published measurements, most of them taken from abstracts or at second hand: a crystal's lowest limit in shear differed from the stress at an indenter's first pop-in by 38% (1.9 GPa) at the median of 22 crystals, and was the higher in 12, and the order was right in 83% of the pairs whose measurements differ by over 30%. In a sample of cases, a finer k-mesh with less smearing moved most peaks by under 1%, but several metals' by up to 7%. Where a curve pauses, the mesh can also decide whether that pause counts as the first peak, and so change the value severalfold. Single points in a second code, our DFT code, on the same structures gave most peak stresses within 2%, and all over 1 GPa within 6%. Where PBEsol's peak was estimated in the same way as HSE06's, as a test, it missed that functional's own by 1% at the median, but by over 10% in a few cases.", "peak_stress_GPa": {"r2SCAN": 13.3, "PBEsol": 10.9, "RPBE": 10.9, "HSE06": 13.5}, "agreement": "The methods span 2.6 GPa, or 21% of their mean size.", "strain_at_the_peak_percent": {"r2SCAN": 31.5, "PBEsol": 29.9, "RPBE": 31.5}, "how_the_path_ends": {"r2SCAN, PBEsol and RPBE": "The stress passes through a smooth peak."}, "earlier_instability": "In r²SCAN no tested phonon or long wave is clearly unstable at a strain of 28.0%, where the stress is 96% of its highest.", "peak_stress_over_modulus_under_this_load_r2SCAN": 0.228, "unstrained_crystal": {"space_group": "F-43m (216)", "conventional_cell_to_which_the_indices_refer": {"r2SCAN": {"a_ang": 5.675}, "PBEsol": {"a_ang": 5.675}, "RPBE": {"a_ang": 5.769}}, "modulus_under_this_load_from_the_elastic_constants_r2SCAN_GPa": 58, "the_same_from_a_parabola_through_the_path's_first_three_points_r2SCAN_GPa": 60, "structure_r2SCAN": {"cell_ang": [[2.006, 2.006, 2.838], [2.006, -2.006, 2.838], [4.013, 0.0, 0.0]], "atoms_ang": ["Al 0.000 0.000 0.000", "As 2.006 0.000 1.419"]}}, "path_r2SCAN": {"columns": ["strain_percent", "stress_GPa", "energy_meV_per_atom", "volume_change_percent", "strain_along_z_percent", "the_Al–As_bond_that_stretches_most_ang", "gap_eV"], "rows": ["0.0 | 0.0 | 0.0 | 0.0 | 0.0 | 2.457 | 1.81", "1.4 | 0.83 | 0.8 | 0.0 | 0.0 | 2.465 | 1.74", "3.5 | 2.04 | 5.1 | 0.0 | 0.1 | 2.475 | 1.62", "7.0 | 4.03 | 20.3 | 0.0 | 0.5 | 2.495 | 1.36", "10.5 | 5.94 | 45.4 | 0.0 | 1.0 | 2.516 | 1.08", "14.0 | 7.74 | 79.9 | 0.0 | 1.7 | 2.54 | 0.8", "17.5 | 9.35 | 123.2 | -0.1 | 2.5 | 2.565 | 0.54", "21.0 | 10.8 | 174.3 | -0.1 | 3.4 | 2.595 | 0.32", "24.5 | 12.0 | 232.1 | -0.2 | 4.3 | 2.629 | 0.04", "28.0 | 12.9 | 294.7 | -0.1 | 5.3 | 2.669 | 0.0", "31.5 | 13.3 | 359.9 | 0.0 | 6.4 | 2.721 | 0.0", "35.0 | 13.3 | 425.8 | 0.2 | 7.5 | 2.778 | 0.0", "38.5 | 11.5 | 486.4 | 2.4 | 10.5 | 2.925 | 0.0"]}, "tests_of_stability_r2SCAN": {"columns": ["strain_percent", "lowest_phonon", "stiffness_of_the_softest_long_wave_GPa"], "rows": ["28.0 | 2.02 THz at q = (0.5, -0.5, 0) | 10.0"]}, "path_PBEsol_strain_percent_and_stress_GPa": "0.0 0.0; 1.4 0.73; 3.5 1.8; 7.0 3.57; 10.5 5.24; 14.0 6.81; 17.5 8.19; 21.0 9.44; 24.5 10.3; 28.0 10.9; 29.9 10.9; 31.5 10.9; 33.2 10.6; 35.0 9.87", "path_RPBE_strain_percent_and_stress_GPa": "0.0 0.0; 1.4 0.71; 3.5 1.76; 7.0 3.49; 10.5 5.13; 14.0 6.65; 17.5 8.02; 21.0 9.16; 24.5 10.1; 28.0 10.7; 31.5 10.9; 35.0 10.7; 38.5 2.98", "at_the_highest_stress_r2SCAN": {"space_group": "Cm (8)", "stresses_xx_yy_zz_yz_xz_xy_GPa_tension_positive": [0.01, -0.01, -0.01, 0.0, 13.3, 0.0], "bonds_in_the_cell_with_their_lengths_unstrained_and_here_ang": ["1 Al–As: 2.46 to 2.72", "2 Al–As: 2.46 to 2.49", "1 Al–As: 2.46 to 2.36"], "structure": {"cell_ang": [[2.797, 1.989, 3.019], [2.797, -1.989, 3.019], [3.806, 0.0, 0.0]], "atoms_ang": ["Al 0.102 0.000 -0.082", "As 2.248 0.000 1.592"]}}, "gaps_there_on_HSE06's_mesh_eV": {"HSE06": 0.07, "r2SCAN": 0.0}, "run_times": ["r²SCAN relaxation of the crystal, in VASP (2 atoms): 198 s on 16 vCPUs (AMD EPYC).", "r²SCAN relaxations along the path, in VASP, 4 runs (2 atoms): 580 to 1,761 s each on 16 vCPUs (AMD EPYC).", "r²SCAN single point at the peak, and a trial of moments, in VASP (2 atoms): 618 s on 16 vCPUs (AMD EPYC).", "HSE06 single point at the peak, in VASP (2 atoms): 384 s on 32 vCPUs (Intel Xeon).", "r²SCAN single point at the peak, in VASP (2 atoms): 20 s on 16 vCPUs (AMD EPYC).", "r²SCAN phonons and stiffness of the unstrained crystal, in VASP (32 atoms): 2,181 s on 32 vCPUs (AMD EPYC).", "r²SCAN phonons and stiffness of the strained crystal, in VASP (32 atoms): 11,977 s on 32 vCPUs (AMD EPYC).", "PBEsol relaxation of the crystal, in VASP (2 atoms): 16 s on 16 vCPUs (AMD EPYC).", "PBEsol relaxations along the path, in VASP (2 atoms): 1,040 s on 16 vCPUs (AMD EPYC).", "RPBE relaxation of the crystal, in VASP (2 atoms): 34 s on 16 vCPUs (AMD EPYC).", "RPBE relaxations along the path, in VASP (2 atoms): 1,383 s on 16 vCPUs (AMD EPYC)."]}